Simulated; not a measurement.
{"formula": "La2Zn3Sn6", "space_group": "Cmcm", "property": "Bader charges", "method": {"name": "r²SCAN, with Bader's analysis of the density", "program": "our DFT code", "known_error": "In our tests on over 100 crystals, our DFT code's and VASP's mean charges of an element differed by 0.01 e in the median, and by about 0.3 e at most, in perchlorates, where our DFT code's match a calculation with all the electrons."}, "notes": ["Sites are numbered by element in the order of the structure's list, and are given only where an element's atoms differ by 0.05 e or more.", "A Bader charge is not an oxidation state: in a salt it's usually smaller, and in an alloy it also counts how the atoms share the space.", "Our own script averages the atoms' charges, and gives any maximum of the density on a bond between two like atoms of a non-metal or metalloid to those atoms.", "Electrons between the atoms, as in an electride, count as an atom's unless the density has a maximum there.", "The values leave out spin–orbit coupling."], "values": {"mean_charges_e": {"La": 1.43, "Zn": -0.12, "Sn": -0.42}, "charges_of_unlike_sites_e": {"Sn1": -0.76, "Sn2": -0.76, "Sn3": -0.25}, "mean_basin_volumes_Å3": {"La": 24.0, "Zn": 18.0, "Sn": 29.0}}, "structure": {"cell": {"a": 6.47, "b": 26.336, "c": 6.477}, "sites": [["La", "4c", 0, 0.0988, 0.25], ["La", "4c", 0, 0.3999, 0.25], ["Zn", "4c", 0, 0.8487, 0.25], ["Zn", "8e", 0.2773, 0, 0], ["Sn", "4c", 0, 0.5673, 0.25], ["Sn", "4c", 0, 0.9486, 0.25], ["Sn", "16h", 0.2282, 0.3038, 0.5224]], "relaxed_in": "r²SCAN", "starting_structure": "a guess, made by putting other elements into another crystal's structure, and relaxing or resizing it with learned potentials"}, "ground_state": {"method": "r²SCAN", "program": "our DFT code", "energy_above_hull_meV_per_atom": 0, "magnetic_order": "none"}, "run_times": {"this_property": ["Our DFT code, r²SCAN single point with Bader charges (22 atoms, 160 k-points): 32 s on 16 vCPUs (AMD EPYC)."]}}